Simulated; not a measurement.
{"formula": "Mg4IrGe", "space_group": "C2/c", "property": "plasma frequency and Fermi velocity", "method": {"name": "r²SCAN", "program": "The DFT code and BoltzTraP2 26.3.1", "known_error": "In our tests on 28 metals, its plasma frequencies missed the measured ones by 13% in the median and were mostly too high, most of all in the magnets Fe and FeSn, at 1.7 and 2.6 times the measured."}, "notes": ["BoltzTraP2 interpolated the bands from 1846 irreducible k-points. The sums over the Fermi surface are at 300 K, without spin–orbit coupling. The plasma frequency is Drude's, unscreened. All electrons are taken to have one mean free path λ, which isn't calculated. Correlations that make electrons heavier are left out."], "values": {"plasma_frequency_eV": 3.0, "rms_fermi_velocity_1e5_m_per_s": 3.59, "resistivity_times_mean_free_path_1e-16_ohm_m2": 21.3, "lowest_plasma_frequency_eV": 2.69, "highest_plasma_frequency_eV": 3.21, "resistivity_times_mean_free_path_along_best_axis_1e-16_ohm_m2": 19.8, "resistivity_times_mean_free_path_along_worst_axis_1e-16_ohm_m2": 24.7}, "structure": {"cell": {"a": 8.4, "b": 12.176, "c": 5.587, "beta": 120.22}, "sites": [["Mg", "8f", 0.1198, 0.1723, 0.0766], ["Mg", "8f", 0.2037, 0.4441, 0.2746], ["Ir", "4e", 0, 0.009, 0.25], ["Ge", "4e", 0, 0.6404, 0.25]], "relaxed_in": "r²SCAN", "starting_structure": "a guess, made by putting other elements into a known structure and scaling its cell"}, "ground_state": {"method": "r²SCAN", "program": "dft", "energy_above_hull_meV_per_atom": 146, "magnetic_order": "none", "kind_of_order_is_decided_in_this_method": false}, "notes_on_the_results": {"notes": ["The plasma frequency is 3.21 eV along a, 3.08 along b and 2.69 normal to the ab plane, with a root mean square of 3.00. On their own k-mesh, these sums have 0.55 states per eV and atom at the Fermi level.", "The resistivity times λ is 19.8 × 10⁻¹⁶ Ω m² at 4° from a, 19.9 along b and 24.7 at 4° from the normal to the ab plane, with a harmonic mean of 21.3."]}, "run_times": {"this_property": ["r²SCAN single point with band energies, 8 runs (12 atoms, 192 k-points): from 12 s (bands at 104 k-points) to 41 s (bands at 923 k-points) on 16 vCPUs (AMD EPYC), summing to 3.0 min.", "BoltzTraP2, band interpolation and Boltzmann transport, 4 runs (12 atoms, 6 bands): from 3 s (104 irreducible k-points) to 19 s (1,846 irreducible k-points) on 4 vCPUs (AMD EPYC), summing to 30 s.", "Together these used 49 vCPU-minutes."]}}